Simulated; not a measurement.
{"formula": "Ba3Al4O9", "space_group": "P-1", "property": "pair of antisites", "of": {"defect": "Al and Ba on each other's sites", "charge": 0}, "method": {"name": "r²SCAN supercell, relaxed in a fixed cell", "program": "dft", "known_error": "It wasn't checked against measurement; in our tests larger cells changed it by up to 0.52 eV, and may change it by more where the two atoms aren't neighbours or leave their sites."}, "notes": ["Only the neutral defect was calculated, though in a crystal with a gap a charged one may cost less.", "An element's sites are numbered in the order in which the structure lists them.", "The remaining notes are on the crystal's structure and ground state.", "The gap in r²SCAN is typically 20 to 30% too narrow, by our tests."], "values": {"energy_to_exchange_two_nearby_atoms_eV": null}, "structure": {"cell": {"a": 6.934, "b": 8.154, "c": 9.764, "alpha": 85.05, "beta": 73.61, "gamma": 73.7}, "sites": [["Ba", "2i", 0.0485, 0.0545, 0.1945], ["Ba", "2i", 0.1764, 0.5607, 0.1523], ["Ba", "2i", 0.3032, 0.2176, 0.4627], ["Al", "2i", 0.2607, 0.7221, 0.433], ["Al", "2i", 0.3338, 0.5581, 0.7323], ["Al", "2i", 0.414, 0.1848, 0.8057], ["Al", "2i", 0.4339, 0.8225, 0.9112], ["O", "2i", 0.0386, 0.7902, 0.371], ["O", "2i", 0.2044, 0.6995, 0.6196], ["O", "2i", 0.2317, 0.382, 0.7913], ["O", "2i", 0.2809, 0.0292, 0.8796], ["O", "2i", 0.2953, 0.6813, 0.8825], ["O", "2i", 0.3101, 0.2308, 0.1939], ["O", "2i", 0.3985, 0.5183, 0.3546], ["O", "2i", 0.4162, 0.7982, 0.0947], ["O", "2i", 0.4236, 0.8656, 0.3731]], "relaxed_in": "r²SCAN", "starting_structure": "a guess, made by putting other elements into another crystal's structure, and relaxing or resizing it with learned potentials"}, "ground_state": {"method": "r²SCAN", "program": "dft", "energy_above_hull_meV_per_atom": 0, "magnetic_order": "none"}, "notes_on_the_results": {"notes": ["Its energy isn't settled. Of the 48 atoms over 5.0 Å away, it moves 2 by more than the 0.5 Å that is allowed. The largest such move is O's 0.64 Å, so the supercell may be too small for it, or the crystal unstable. In a supercell of 96 atoms that repeats every 12.1 Å, the calculation gave 3.85 eV for the exchange of Al3–Ba2 (4.08 Å). A lone swap's energy in this crystal may be very different, so nothing here counts as a value. A learned potential (PET-OMat) gave DFT its first guess."]}, "run_times": {"this_property": ["The learned potential PET-OMat, relaxations of a supercell with an antisite pair (96 atoms, 26 defect positions): 2.4 min on 16 vCPUs (Intel Xeon).", "r²SCAN relaxation in a fixed cell, 10 runs (96 atoms, 8 k-points): from 43 s (6 steps) to 90 s (8 steps) on 16 vCPUs (AMD EPYC), summing to 9.9 min.", "r²SCAN single point, 23 runs: from 9 s (32 atoms, 24 k-points) to 81 s (96 atoms, 18 k-points) on 16 vCPUs (AMD EPYC), summing to 23 min.", "Together these used 9.5 vCPU-hours.", "Its runs, timed or not, include those on the perfect crystal."]}}